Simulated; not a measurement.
{"formula": "Fr2Au2P2Se6", "space_group": "C2/m", "property": "orbital make-up of the electronic states", "method": {"name": "r²SCAN+rVV10, with Löwdin's projections of the states", "program": "our DFT code", "known_error": "In our tests on 61 crystals, our DFT code and VASP agreed within 0.05 eV on a centre and 1 point on a share nine times in ten, but another choice of orbitals often changes a share by 10 to 60% of itself, and typically moves a centre by 0.1 eV, or by 0.3 for an early metal's d and 0.7 for a metal's p."}, "notes": ["Our DFT code projects the states on free atoms' orbitals, made orthogonal by Löwdin's method, and our own script averages over energy, so counts and shares are approximate.", "A shell's centre is the mean energy of the middle 80% of its filled states, over all its element's atoms, and its marks are the means around their 10% and 90% points. Its count includes its share of the bonds, so a formally empty shell has one too.", "Energies are from the valence-band top, and states are counted down to −12 eV, or −17 for P 3p and Se 4p. A shell may have gaps between its marks, so its centre is a mean and needn't be a level. Weight in a distant band can pull a mark far out, and the centre too.", "The shares of the highest filled and the lowest empty state are means over any states that are degenerate with them. Those within 0.3 eV can differ, since a flatter band nearby can outweigh that state.", "These states are calculated without spin–orbit coupling, which would split Au 5d and Se 4p.", "The remaining notes are on the crystal's structure and ground state.", "Nearly all the compounds of Fr from which the hull is built are copies of like elements' compounds, so a missing competing phase is likelier than usual.", "The gap in r²SCAN+rVV10 is typically 20 to 30% too narrow, by our tests."], "caution": "Some of these results are doubtful; see the notes after them.", "structure": {"cell": {"a": 12.886, "b": 7.52, "c": 8.218, "beta": 111.84}, "sites": [["Fr", "4i", 0.2059, 0, 0.7452], ["Au", "4g", 0, 0.259, 0], ["P", "4i", 0.4718, 0, 0.3518], ["Se", "4i", 0.2935, 0, 0.2345], ["Se", "8j", 0.0589, 0.2538, 0.3149]], "relaxed_in": "r²SCAN+rVV10", "starting_structure": "a guess, made by putting other elements into another crystal's structure, with its cell estimated from like compounds, by learned potentials and a fit to DFT's volumes"}, "values": {"filled_shells": {"Au 5d": {"electrons_per_atom": 9.6, "centre_eV": -3.07, "lower_mark_eV": -4.6, "upper_mark_eV": -1.9}, "P 3p": {"electrons_per_atom": 3.0, "centre_eV": null, "lower_mark_eV": null, "upper_mark_eV": -2.7}, "Se 4p": {"electrons_per_atom": 4.5, "centre_eV": -2.35, "lower_mark_eV": -6.0, "upper_mark_eV": -0.5}}, "shares_within_0.3_eV_of_the_valence_band_top_percent": {"Se 4p": 90, "Au 5d": 7, "P 3p": 1, "the rest": 3}, "shares_within_0.3_eV_of_the_conduction_band_bottom_percent": {"Se 4p": 46, "P 3p": 7, "Au 5d": 2, "the rest": 45}, "shares_of_the_highest_filled_state_percent": {"Se 4p": 92, "Au 5d": 7, "the rest": 1}, "shares_of_the_lowest_empty_state_percent": {"Se 4p": 47, "Au 5d": 3, "P 3p": 3, "the rest": 47}}, "ground_state": {"method": "r²SCAN+rVV10", "program": "our DFT code", "energy_above_hull_meV_per_atom": 0, "magnetic_order": "none"}, "notes_on_the_results": {"notes": ["Part of P 3p lies far down, among the s bands, which pull its lower mark down to −13.2 eV, and can pull its centre too, which comes out at −6.34 eV, so neither is given as a value.", "The rest of the states lies in shells that aren't named, such as most elements' outer s, or in no orbital, as between the atoms. At the conduction-band bottom it is so large that the named shells are a poor description. Most metals' empty p shells aren't projected on, so their neighbours' counts and shares take in part of that weight."]}, "run_times": {"this_property": ["Our DFT code, r²SCAN+rVV10 single point with density of states (12 atoms, 4×4×4 k-mesh, 648-point k-mesh for the density of states): 37 s on 16 vCPUs (AMD EPYC)."]}}